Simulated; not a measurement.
{"property": "nucleation of a metal on a surface: a small cluster, flat against heaped", "metal": "Cu", "atoms": 5, "substrate": "graphene", "series": ["Cu clusters on graphene, by the number of atoms", "Clusters of 5 atoms on graphene, by the metal", "Clusters of 5 Cu atoms, by the substrate"], "slab": "It's one free-standing layer. Its cell has 50 atoms.", "method": "Plane-wave PAW DFT, with a dipole correction, a 4×4 k-mesh and 0.05 eV of Gaussian smearing, from which the energies are extrapolated to none. r²SCAN+rVV10 (cutoff 450 eV) chose the structures. PBEsol (420 eV) and rev-vdW-DF2 (420 eV) relaxed those again wherever they give a value, with no wider search. Each of these has its own lattice constant. In the DFT code each final energy had a search for lower electronic states with collinear spins, which doesn't try every magnetic order. There is no spin–orbit, zero-point or thermal term, and no vibrations were calculated. The free atom is in each method's lowest state, which needn't be the real atom's.", "search": "The learned potentials PET-MAD-S v1.6.0 and PET-OMat-S v1.0.0 (with D3) and a third one relaxed 486 random, grown and altered starts, and any that split or came within 4.3 Å of its periodic image was dropped. r²SCAN+rVV10 at 450 eV on a 2×2 k-mesh shifted off Γ began to relax 14 of their low structures, and went on with 7, of which 3 had the full settings. A potential also chose some of the relaxations' steps, but every structure here ends on DFT's own forces (at most 0.06 eV/Å, or 0.08 in the other relaxed methods).", "definitions": "A cluster is heaped if an atom sits on top of others, or stands over 1.2 Å above one and clearly further from the slab, so an upright one counts. Any other is called flat, and can be tilted, puckered or even three-dimensional. Either may be a saddle. One under which a bond of the slab has parted counts apart, as reacted. Reactions, alloying and defects weren't searched for. But for their difference, the energies are of the lower of flat and heaped, and a positive binding is a gain.", "known_errors": "This method missed our own marks against measurements. In r²SCAN+rVV10, dimers' binding on metals had a median error of 47% (0.09 eV; always guessing the measured median gives 34%), too strong in 6 of 14, with the right sign in 10 of 11 changes over 0.1 eV. Lone atoms' binding, nearly all on metals, had a median error of 26% (0.53 eV; always guessing the measured median gives 15%), too strong in 21 of 26, with the right sign in 48 of 62 changes over 0.1 eV. Whether the flat cluster of six is the lower gave the observed wetting in 50 of 59 pairs, and wrongly said 'wets' in 9 and 'does not wet' in 0, while guessing that metals alone are wetted gets 50. No nitride, silica or passivated face was among these. A search of twice the effort from another seed, on 25 random pairs of this sort, ended over 0.1 eV lower for 8 of 129 structures and as much higher for 1 (by at most 1.2 eV, or 11% of that one's binding against free atoms). It found 6 forms that the first hadn't, and missed 3. With a denser mesh (and a metal one layer thicker) or a wider sheet, the binding per atom of 12 clusters of four against free atoms moved by at most 0.09 eV (2%). Heaped less flat moved by at most 0.11 eV (10% of its mean size), but for one case whose new search missed the lowest heap, by 2.0 eV.", "energies_eV": {"binding per atom, against lone adatoms": {"r²SCAN+rVV10": 1.53, "PBEsol": 1.63, "rev-vdW-DF2": 1.5}, "binding of the last atom, against a lone adatom": {"r²SCAN+rVV10": 2.08, "PBEsol": 2.17, "rev-vdW-DF2": 1.98}, "energy per atom over the bulk metal": {"r²SCAN+rVV10": 1.98, "PBEsol": 1.9, "rev-vdW-DF2": 1.7}, "binding per atom, against free atoms": {"r²SCAN+rVV10": 2.16, "PBEsol": 2.18, "rev-vdW-DF2": 1.9}, "binding against two clusters, of 3 and 2 atoms": {"r²SCAN+rVV10": 1.89, "PBEsol": 1.87, "rev-vdW-DF2": 1.67}}, "agreement_on_the_sign": {"binding per atom, against lone adatoms": "all 3 methods agree"}, "forms_not_found": {"flat": "Of the flat structures that r²SCAN+rVV10 followed, 4 became heaped."}, "structures_in_r²SCAN+rVV10": {"surface_cell_ang": [[12.27, 0.0], [6.14, 10.63]], "heaped": {"shape": "planar", "raised_atoms": 3, "distances_between_neighbours_ang": [2.29, 2.29, 2.3, 2.3, 2.34, 2.34, 2.56], "each_atom's_nearest_in_the_slab_ang": ["C 2.10, C 2.16", "C 4.01", "C 2.11, C 2.14", "C 4.07", "C 4.08"], "heights_over_the_clean_slab's_highest_atom_but_H_ang": [2.07, 4.03, 2.07, 4.11, 4.12], "largest_move_of_a_slab_atom_but_H_ang": 0.08, "bader_charge_e": 0.55, "atoms'_Hirshfeld_moments_muB": [0.0, 0.0, 0.0, 0.1, 0.1], "moment_of_the_cell_muB": 0.2, "work_function_eV": 3.27, "binding_within_the_cluster_lifted_off_and_frozen_eV": 9.23, "binding_of_that_frozen_cluster_to_the_slab_eV": 1.55, "distance_to_its_periodic_image_ang": 7.8, "atoms_from_its_middle_ang": ["Cu -1.28 0.09 -1.21", "Cu 0.00 0.01 0.75", "Cu 1.27 -0.12 -1.21", "Cu -2.26 0.42 0.83", "Cu 2.26 -0.40 0.84"], "nearest_slab_atoms_ang": ["C -1.85 0.32 -3.22", "C 1.86 -0.39 -3.22", "C 0.63 0.33 -3.20", "C -0.61 -0.40 -3.20", "C -1.84 1.75 -3.24", "C 1.85 -1.82 -3.24", "C -3.07 -0.40 -3.25", "C 3.09 0.33 -3.25", "C 0.63 1.75 -3.27", "C -0.61 -1.82 -3.26", "C -0.60 2.45 -3.27", "C 0.62 -2.52 -3.27", "C 3.08 1.74 -3.28", "C -3.07 -1.81 -3.28", "C 1.85 2.45 -3.29", "C -1.84 -2.52 -3.29"]}}, "lone_adatom": {"binding_against_the_free_atom_eV": {"r²SCAN+rVV10": 0.62, "PBEsol": 0.55, "rev-vdW-DF2": 0.4}, "in_r²SCAN+rVV10": {"each_atom's_nearest_in_the_slab_ang": ["C 2.16, C 2.17"], "heights_over_the_clean_slab's_highest_atom_but_H_ang": [2.12], "largest_move_of_a_slab_atom_but_H_ang": 0.08, "bader_charge_e": 0.12, "atoms'_Hirshfeld_moments_muB": [0.8], "moment_of_the_cell_muB": 1.0, "work_function_eV": 4.33}}, "free_atom's_unpaired_electrons": {"r²SCAN+rVV10": 1.0, "PBEsol": 1.0, "rev-vdW-DF2": 1.0}, "bulk_metal_cohesive_energy_eV": {"r²SCAN+rVV10": 4.14, "PBEsol": 4.08, "rev-vdW-DF2": 3.6}, "clean_slab_in_r²SCAN+rVV10": {"work_function_eV": 4.27}, "other_runs": "Those of the lone adatom, the clean slab and the other references are in this pair's record of two atoms, and each smaller cluster's in its own.", "run_times": ["relaxations with a learned potential, and not DFT, 4 runs (55 atoms): 1 to 19 s each on one shared H100.", "search for a cluster's structures on the learned potential PET-MAD-S v1.6.0 (55 atoms): 252 s on 8 vCPUs (AMD EPYC).", "search for a cluster's structures on the learned potential PET-OMat-S v1.0.0 (55 atoms): 388 s on 8 vCPUs (AMD EPYC).", "r²SCAN+rVV10 points of a first look at a cluster, in the DFT code, 5 runs (55 atoms): 69 to 92 s each on 8 vCPUs (AMD EPYC).", "r²SCAN+rVV10 points of a first look at a cluster (first steps chosen on PET-MAD-S v1.6.0, corrected to them), in the DFT code, 5 runs (55 atoms): 81 to 119 s each on 8 vCPUs (AMD EPYC).", "r²SCAN+rVV10 points of a first look at a cluster (first steps chosen on PET-OMat-S v1.0.0, corrected to them), in the DFT code, 4 runs (55 atoms): 74 to 85 s each on 8 vCPUs (AMD EPYC).", "r²SCAN+rVV10 points that relax a cluster (first steps chosen on PET-OMat-S v1.0.0, corrected to them), in the DFT code, 2 runs (55 atoms): 176 to 248 s each on 8 vCPUs (AMD EPYC).", "r²SCAN+rVV10 points that relax a cluster, in the DFT code, 3 runs (55 atoms): 67 to 100 s each on 8 vCPUs (AMD EPYC).", "r²SCAN+rVV10 points that relax a cluster (first steps chosen on PET-MAD-S v1.6.0, corrected to them), in the DFT code, 2 runs (55 atoms): 35 to 91 s each on 8 vCPUs (AMD EPYC).", "r²SCAN+rVV10 points that relax a cluster, with the search for lower states, in the DFT code, 3 runs (55 atoms): 288 to 961 s each on 16 vCPUs (AMD EPYC).", "r²SCAN+rVV10 points that relax a cluster, with the search for lower states (first steps chosen on PET-MAD-S v1.6.0, corrected to them), in the DFT code (55 atoms): 314 s on 16 vCPUs (AMD EPYC).", "PBEsol points that relax a cluster, with the search for lower states (first steps chosen on PET-MAD-S v1.6.0, corrected to them), in the DFT code (55 atoms): 151 s on 16 vCPUs (AMD EPYC).", "rev-vdW-DF2 points that relax a cluster, with the search for lower states (first steps chosen on PET-MAD-S v1.6.0, corrected to them), in the DFT code (55 atoms): 155 s on 16 vCPUs (AMD EPYC).", "r²SCAN+rVV10 single points of a cluster lifted off its slab, with the search for lower states, in the DFT code (5 atoms): 79 s on 8 vCPUs (AMD EPYC)."]}